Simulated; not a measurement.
{"formula": "K3P2", "space_group": "C2/c", "property": "magnetic ground state among collinear orders", "method": {"name": "r²SCAN+rVV10", "program": "dft", "known_error": "On metals with no moment on V to Ni or in an f shell in our tests, it told rightly whether a magnet has a net moment or is an antiferromagnet in 4 of 7, gave moments to 7 of 18 that have no magnetic order, and made weak magnets' moments several times too large. Its competing phases and elements may have used any of our builds. Put on one zero, their energies agreed within 0.13 meV per atom in nine of ten, but about one magnetic run in fifty ended in another state."}, "notes": ["The moments are spins alone, and a site's is that within a sphere whose radius is about 0.4 of its atom's shortest bond."], "caution": "Some of these results are doubtful; see the notes after them.", "values": {"magnetic_order": "ferromagnetic", "kind_of_order_is_decided_in_this_method": false, "net_moment_μB_per_formula_unit": 0.99, "magnetisation_T": 0.079, "site_moments_μB": {"P": 0.16}, "spin_polarisation_at_fermi_level_percent": -94, "list_of_orders": [{"order": "parallel spins", "energy_meV_per_magnetic_atom": 0}, {"order": "no moments", "energy_meV_per_magnetic_atom": 20}]}, "structure": {"cell": {"a": 8.426, "b": 8.517, "c": 8.439, "beta": 104.31}, "sites": [["K", "4e", 0, 0.1671, 0.25], ["K", "8f", 0.2163, 0.4582, 0.9855], ["P", "8f", 0.0827, 0.22, 0.6696]], "relaxed_in": "r²SCAN+rVV10", "starting_structure": "a guess, made by putting other elements into a structure that a learned potential had relaxed, and scaling its cell"}, "ground_state": {"method": "r²SCAN+rVV10", "program": "dft", "energy_above_hull_meV_per_atom": 39}, "notes_on_the_results": {"notes": ["By their coarse meshes of k-points, the list's energies can be several meV off.", "The polarisation is averaged over about 0.1 eV, and is negative since it favours the minority spin.", "The magnetic order is undecided, since a rougher run with opposed spins, which are slight within the atomic spheres, ended near or below parallel spins and wasn't followed up. The values are for the lowest of the other states. DFT often gives a metal weak moments that the real one lacks, so this one's may not be real.", "No state is clearly lower than this one, of those found from 12 collinear starts. The list's distances and energies, per P, are from rougher runs with fewer k-points, on the structure relaxed from parallel spins. With the two compared states relaxed and with the full k-points, the best other state lies 18.5 meV per P higher. One rougher run, whose opposed spins are slight within the atomic spheres, ended 1.2 meV per P above parallel spins, and isn't counted among the other states. So parallel spins may lead by less or not at all.", "The majority spin has a gap of 1.31 eV, with the Fermi level within 0.05 eV of its lower edge."]}}